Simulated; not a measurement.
{"subject": "Segregation of Mg to the Σ7 (21-30)[0001] symmetric tilt boundary of Ru (hcp)", "series": ["Guests at the Σ7 (21-30)[0001] symmetric tilt boundary of Ru (hcp), in which the guest changes", "Mg at the grain boundaries of Ru (hcp), in which the boundary changes", "Mg at the Σ7 (21-30)[0001] symmetric tilt boundary of hcp metals, in which the host changes"], "method": "Plane-wave PAW r²SCAN, at a cutoff of 450 eV, with no spin–orbit coupling, zero-point energy or entropy. The periodic cell has 108 sites and one guest for every 0.61 nm² of the boundary, 8.3 Å from its images. Its size is fixed, and its second boundary, whose atoms are held, is 12.2 Å away. The learned potential PET-MAD proposed forms at the boundary from 31 starts. r²SCAN relaxed 7 of those forms, mostly the likeliest to be lowest. The perfect crystal, in a cell of 96 sites, was searched likewise. The starts had the guest both on sites and in holes, and an atom that it replaces goes to the perfect crystal. A guest beside a vacancy wasn't tried, and a large one may lie lower there. Relaxations ran to 0.015 eV/Å, looser than the program's default, on 6 k-points with a Gaussian smearing of 0.25 eV. Each energy is a single point on 39 k-points, at a smearing of 0.15 eV, with a search for lower electronic states, extrapolated to no smearing. In those the program solves a few k-points and interpolates to the rest, which isn't its default, and the search's trials take a coarser mesh. The other cells' meshes are about as dense. The other methods are such single points on r²SCAN's lowest structures, scaled to their own volume of Ru: PBEsol (360 eV, lengths × 0.9954) and RPBE (360 eV, lengths × 1.0116). Neighbours are an element's atoms up to 1.25 times as far as its nearest. A segregation energy is a form's energy less that of the guest's lowest form in the perfect crystal, so a negative one means that the boundary binds it. Whether the guest would dissolve or precipitate isn't tested.", "known_errors": "In our tests on 14 cases in metals, twice the area moved the lowest segregation energy by 0.04 eV on average (6% of the mean size, and at most 0.20 eV), and the change in the work of separation by 0.05 eV on average (5% of the mean size, and at most 0.39 eV). Harder searches on other potentials found a form over 0.05 eV lower, in the bulk or at the boundary, in none of 40 random cases, and on the faces in 1 of 40.", "lab_check": "This sort missed its lab check, of segregation energies in metals. Differences between guests' enthalpies in one metal were off by 0.43 eV, or 139% of their measured size. The median of three of our higher-energy boundaries stood for a polycrystal. Ours is the lowest site's energy at 0 K, while a measurement is made hot, and averages over many sites.", "clean_boundary": {"method": "r²SCAN", "crystal": "hcp", "sigma": 7, "disorientation_deg": 21.79, "energy_J_m2": 1.841, "excess_volume_A": 0.29, "work_of_separation_J_m2": 5.22, "roomiest_hole_radius_A": 2.02, "roomiest_hole_radius_in_the_bulk_A": 1.89, "repeat_in_coincidence_cells": 1, "found_by": "A search of 1,330 trials on interatomic potentials, ranked by the learned PET-MAD, varied the grains' slide, the boundary's number of atoms and its repeat, at the crystal's composition. r²SCAN relaxed the lowest candidates, and this is the lowest of those that ended soundly, or the simplest that ties with it."}, "in_the_perfect_crystal": [{"form": "in place of Ru", "r²SCAN": {"site_without_the_guest": {"neighbours": "12 Ru at a mean 2.67 Å", "Voronoi_volume_A3": 13.5}, "guest_to_neighbours_A": {"Ru": [2.69, 2.69, 2.69, 2.69, 2.69, 2.69, 2.74, 2.74, 2.74, 2.74, 2.74, 2.74]}, "guest_Voronoi_volume_A3": 14.1, "largest_move_of_the_host_A": 0.05, "guest_Bader_charge_e": 1.6}}], "at_the_boundary": [{"form": "in place of Ru, 1.0 Å from the plane (the roomiest site)", "such_places_per_nm2": 3.28, "r²SCAN": {"site_without_the_guest": {"neighbours": "13 Ru at a mean 2.87 Å", "Voronoi_volume_A3": 16.5}, "guest_off_that_site_A": 0.35, "guest_to_neighbours_A": {"Ru": [2.71, 2.76, 2.77, 2.88, 2.88, 2.9, 2.9, 2.95, 2.96, 2.99, 2.99, 3.26, 3.34, 3.39]}, "guest_Voronoi_volume_A3": 17.4, "largest_move_of_the_host_A": 0.16, "guest_Bader_charge_e": 1.61, "segregation_energy_eV": -1.65}}, {"form": "in place of Ru, 2.7 Å from the plane", "such_places_per_nm2": 3.28, "r²SCAN": {"site_without_the_guest": {"neighbours": "11 Ru at a mean 2.69 Å", "Voronoi_volume_A3": 14.5}, "guest_off_that_site_A": 0.31, "guest_to_neighbours_A": {"Ru": [2.67, 2.67, 2.76, 2.76, 2.78, 2.78, 2.79, 2.79, 2.82, 3.0, 3.02, 3.24, 3.24]}, "guest_Voronoi_volume_A3": 16.0, "largest_move_of_the_host_A": 0.22, "guest_Bader_charge_e": 1.6}}, {"form": "in place of Ru, 1.1 Å from the plane", "such_places_per_nm2": 3.28, "r²SCAN": {"site_without_the_guest": {"neighbours": "9 Ru at a mean 2.69 Å", "Voronoi_volume_A3": 15.2}, "guest_to_neighbours_A": {"Ru": [2.52, 2.65, 2.65, 2.7, 2.81, 2.86, 2.86, 2.95, 2.95, 3.06, 3.1]}, "guest_Voronoi_volume_A3": 16.1, "largest_move_of_the_host_A": 0.17, "guest_Bader_charge_e": 1.59}}, {"form": "in place of Ru, 2.3 Å from the plane", "such_places_per_nm2": 3.28, "r²SCAN": {"site_without_the_guest": {"neighbours": "11 Ru at a mean 2.68 Å", "Voronoi_volume_A3": 14.2}, "guest_off_that_site_A": 0.31, "guest_to_neighbours_A": {"Ru": [2.52, 2.66, 2.66, 2.68, 2.83, 2.85, 2.85, 2.96, 2.96, 3.04, 3.05]}, "guest_Voronoi_volume_A3": 16.1, "largest_move_of_the_host_A": 0.71, "guest_Bader_charge_e": 1.59}}, {"form": "in place of Ru, 1.8 Å from the plane (the tightest site)", "such_places_per_nm2": 3.28, "r²SCAN": {"site_without_the_guest": {"neighbours": "11 Ru at a mean 2.64 Å", "Voronoi_volume_A3": 13.3}, "guest_to_neighbours_A": {"Ru": [2.42, 2.54, 2.56, 2.64, 2.64, 2.71, 2.73, 2.73, 2.87, 2.87, 2.91]}, "guest_Voronoi_volume_A3": 14.1, "largest_move_of_the_host_A": 0.18, "guest_Bader_charge_e": 1.58}}, {"form": "in place of Ru, 0.8 Å from the plane", "such_places_per_nm2": 3.28, "r²SCAN": {"site_without_the_guest": {"neighbours": "12 Ru at a mean 2.73 Å", "Voronoi_volume_A3": 14.3}, "guest_to_neighbours_A": {"Ru": [2.66, 2.66, 2.7, 2.7, 2.71, 2.73, 2.81, 2.81, 2.92, 2.92, 2.93, 3.02]}, "guest_Voronoi_volume_A3": 15.4, "largest_move_of_the_host_A": 0.14, "guest_Bader_charge_e": 1.59}}], "lowest_form": {"segregation_energy_eV": {"r²SCAN": -1.65, "PBEsol": -1.71, "RPBE": -1.58}, "agreement": "The methods agree on the sign. In r²SCAN, PBEsol and RPBE the boundary binds the guest. They span 0.13 eV, or 8% of the largest."}, "cohesion": {"method": "The cell is parted at the weakest cut that was found for the clean boundary (others may be as weak) by 13 Å of vacuum, with a dipole correction, and relaxed. The change in the work of separation is the guest's energy on the faces less that in its lowest form at the boundary (Rice and Wang's measure), so a positive one strengthens it and a negative one embrittles it. This is ideal brittle parting, with no plasticity, and it matters only as far as the guest gathers there. r²SCAN relaxed 4 of the potential's forms on the faces. Some places that would also draw an added Ru atom out of the perfect crystal aren't counted for an added guest.", "lab_check": "This sort passed its lab check, of the sign of a guest's effect on cohesion in metals. Most of those measurements are loose, and the size of the change is unchecked.", "doubts": ["Some of these results are doubtful; see the notes after them."], "with_the_guest_in_its_lowest_form_on_or_just_under_either_face": {"form": "in place of Ru, 0.2 Å beneath the outermost plane of a face", "r²SCAN": {"site_without_the_guest": {"neighbours": "7 Ru at a mean 2.66 Å"}, "guest_off_that_site_A": 0.32, "guest_to_neighbours_A": {"Ru": [2.77, 2.77, 2.84, 2.84, 2.84, 2.85, 2.93]}, "largest_move_of_the_host_A": 0.1, "guest_Bader_charge_e": 1.47, "change_in_work_function_eV": -0.21, "segregation_energy_eV": -2.32}, "change_in_work_of_separation_eV_per_guest": {"r²SCAN": -0.67, "PBEsol": -0.94, "RPBE": -0.63}, "at_this_coverage": {"r²SCAN": {"J_m2": -0.18, "percent_of_the_clean_work": -3.4}}, "agreement": "The methods agree on the sign. In r²SCAN, PBEsol and RPBE it lowers the work of separation of the boundary. They span 0.31 eV, or 33% of the largest."}, "with_the_guest_left_where_that_cut_finds_it": {"form": "in place of Ru, 0.3 Å beneath the outermost plane of a face", "r²SCAN": {"site_without_the_guest": {"neighbours": "8 Ru at a mean 2.63 Å"}, "guest_off_that_site_A": 0.58, "guest_to_neighbours_A": {"Ru": [2.72, 2.79, 2.8, 2.8, 2.86, 2.86, 3.13, 3.17]}, "largest_move_of_the_host_A": 0.07, "guest_Bader_charge_e": 1.51, "change_in_work_function_eV": -0.19, "segregation_energy_eV": -1.99}, "change_in_work_of_separation_eV_per_guest": {"r²SCAN": -0.34, "PBEsol": -0.44, "RPBE": -0.24}, "at_this_coverage": {"r²SCAN": {"J_m2": -0.09, "percent_of_the_clean_work": -1.7}}, "agreement": "The methods agree on the sign. In r²SCAN, PBEsol and RPBE it lowers the work of this parting, which isn't the easiest. They span 0.20 eV, or 45% of the largest."}, "notes_on_the_results": {"doubts": ["In r²SCAN, PBEsol and RPBE, on the faces, the cell without the guest is magnetic, which may be an artefact."]}}, "structure": {"about": "The lowest form at the boundary, relaxed in r²SCAN, in Å, from the guest outwards. The boundary is normal to z.", "cell": [[4.262, 7.154, 0.0], [-4.262, 7.154, 0.0], [0.0, 0.0, 24.483]], "atoms": "Mg 0.00 0.00 0.00; Ru 0.00 -2.71 -0.08; Ru 0.00 2.35 1.46; Ru 0.00 2.27 -1.59; Ru 2.16 0.82 1.72; Ru -2.16 0.81 1.72; Ru -2.17 0.71 -1.79; Ru 2.17 0.71 -1.79; Ru -2.16 -1.67 1.12; Ru 2.16 -1.67 1.12; Ru 2.16 -1.64 -1.27; Ru -2.16 -1.64 -1.27; Ru 0.00 0.28 3.25; Ru 0.00 -2.23 2.48; Ru 0.00 0.21 -3.38; Ru 0.00 -2.30 -2.61; Ru -2.10 2.82 -0.07; Ru 2.10 2.82 -0.07; Ru 2.14 -1.21 3.64; Ru -2.14 -1.22 3.64; Ru 0.00 4.44 -0.10; Ru -2.13 -1.31 -3.81; Ru 2.13 -1.31 -3.81; Ru 2.14 3.37 2.65; Ru -2.14 3.37 2.66; Ru -2.15 3.29 -2.77; Ru 2.15 3.29 -2.77; Ru 0.00 2.85 4.12; Ru 0.00 -4.81 1.40; Ru -2.13 1.32 4.38; Ru 2.14 1.32 4.38; Ru 0.00 2.78 -4.24; Ru 2.13 1.25 -4.52; Ru -2.13 1.25 -4.52; Ru 0.00 -4.94 -1.48; Ru 0.00 -1.73 5.10; Ru 0.00 4.90 2.48; Ru 0.00 4.82 -2.65; Ru 0.00 -1.83 -5.24; Ru 0.00 0.81 5.86; Ru 0.00 -4.29 4.12; Ru 0.00 0.72 -6.00; Ru 0.00 -4.37 -4.24; Ru -2.13 -3.27 5.34; Ru 2.13 -3.27 5.34; Ru -2.13 -0.72 6.27; Ru 2.13 -0.72 6.27; Ru 2.13 -3.36 -5.47; Ru -2.13 -3.36 -5.47; Ru -2.13 -0.80 -6.39; Ru 2.13 -0.80 -6.39; Ru 0.00 7.01 0.34; Ru 0.00 5.43 5.09; Ru 0.00 5.33 -5.24; Ru -2.13 1.83 7.02; Ru 2.13 1.83 7.02; Ru 0.00 -6.85 3.20; Ru 0.00 3.36 6.80; Ru 0.00 3.27 -6.94; Ru -2.13 1.73 -7.18; Ru 2.13 1.73 -7.18; Ru 0.00 -6.95 -3.38; Ru 0.00 -3.79 6.79; Ru 0.00 -1.24 7.75; Ru 0.00 -3.89 -6.93; Ru 0.00 -1.31 -7.88; Ru 0.00 1.31 8.45; Ru 0.00 -6.35 5.87; Ru 0.00 1.21 -8.62; Ru -2.13 -2.77 8.02; Ru 2.13 -2.77 8.02; Ru 0.00 -6.43 -5.99; Ru -2.13 -2.85 -8.14; Ru 2.13 -2.85 -8.14; Ru 2.13 -0.20 8.90; Ru -2.13 -0.20 8.90; Ru -2.13 -0.30 -9.08; Ru 2.13 -0.30 -9.08; Ru 0.00 5.91 7.75; Ru 0.00 5.84 -7.88; Ru 0.00 -3.25 9.50; Ru -2.13 2.33 9.61; Ru 2.13 2.33 9.61; Ru 0.00 -3.37 -9.61; Ru -2.13 2.24 -9.78; Ru 2.13 2.24 -9.78; Ru 0.00 3.90 9.50; Ru 0.00 -5.84 8.45; Ru 0.00 3.79 -9.61; Ru 0.00 -5.94 -8.62; Ru 0.00 -0.71 10.52; Ru 0.00 -0.85 -10.57; Ru 0.00 1.66 10.97; Ru -2.13 -2.17 10.77; Ru 2.13 -2.17 10.77; Ru 0.00 1.68 -11.13; Ru -2.13 -2.34 -10.84; Ru 2.13 -2.34 -10.84; Ru -2.13 0.13 -11.91; Ru 2.13 0.13 -11.91; Ru 0.00 -5.50 10.97; Ru 0.00 6.30 -10.57; Ru 0.00 6.45 10.52; Ru 0.00 -5.47 -11.13; Ru 0.00 -2.84 12.17; Ru -2.13 2.71 12.14; Ru 2.13 2.71 12.14; Ru 0.00 4.31 12.17"}, "run_times": ["relaxations with the learned potential PET-MAD, which propose the guest's sites, 3 runs (96 to 108 atoms): 68 to 184 s each on 16 vCPUs (AMD EPYC, Intel Xeon).", "r²SCAN relaxation, 14 runs (96 to 108 atoms): 79 to 736 s each on 8 vCPUs (AMD EPYC, Intel Xeon).", "r²SCAN single point, with a search for lower electronic states, in the DFT code, 2 runs (96 atoms): 659 to 940 s each on 8 vCPUs (AMD EPYC).", "PBEsol stresses of the perfect crystal, for its lattice, in the DFT code (2 atoms): 13 s on 16 vCPUs (AMD EPYC).", "PBEsol single point, with a search for lower electronic states, in the DFT code, 4 runs (96 to 108 atoms): 295 to 661 s each on 8 vCPUs (AMD EPYC).", "RPBE stresses of the perfect crystal, for its lattice, in the DFT code (2 atoms): 13 s on 16 vCPUs (AMD EPYC).", "RPBE single point, with a search for lower electronic states, in the DFT code, 4 runs (96 to 108 atoms): 255 to 668 s each on 8 vCPUs (AMD EPYC, Intel Xeon).", "r²SCAN single point, with a search for lower electronic states, in the DFT code, 4 runs (108 atoms): 38 to 131 s each on one H200.", "r²SCAN single point, with a search for lower electronic states, in the DFT code, 6 runs (108 atoms): 660 to 1,043 s each on 16 vCPUs (AMD EPYC, Intel Xeon).", "r²SCAN relaxation, in which at least one calculation stopped for want of memory: 272 s on 8 vCPUs (AMD EPYC).", "r²SCAN relaxation (108 atoms): 410 s on 16 vCPUs (AMD EPYC).", "r²SCAN relaxation, 2 runs (108 atoms): 26 to 30 s each on one H100.", "r²SCAN relaxation, 3 runs (108 atoms): 21 to 25 s each on one H200.", "r²SCAN single point, with a search for lower electronic states, in the DFT code (108 atoms): 115 s on one H100.", "PBEsol single point, with a search for lower electronic states, in the DFT code, 3 runs (108 atoms): 42 to 59 s each on one H200.", "RPBE single point, with a search for lower electronic states, in the DFT code, 3 runs (108 atoms): 53 to 54 s each on one H200."]}